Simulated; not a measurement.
{"material": "Im-3m Li(110) on Imma Zn₂SnO₄(010) [spinel (110)]", "family": "metals on semiconductors and insulators", "design": {"substrate": "Zn2SnO4", "film": "Li", "fit": 1}, "method": "One abrupt interface between two stoichiometric slabs in vacuum, at 0 K, with the film strained to the substrate. Indices are on the axes of each space group's standard setting. Each crystal was relaxed beforehand in r²SCAN+rVV10 in VASP. The learned potential PET-MAD ranked its faces and endings, and with D3 chose the arrangement, and but for magnetic metals and some other magnets set the film's thinning and inner displacements and each slab's far face, which DFT holds as they are. r²SCAN+rVV10 in our DFT code (PAW, 480 eV, dipole correction) relaxed up to 6 Å on each side of the interface, and the same atoms of each slab alone, for up to three pairs of endings. The values are those of the pair with the highest work of separation less the cost of its two cuts, which is the potential's less what the bare slabs gain in DFT. Band edges are those of the unstrained bulk crystals in HSE06, plus any spin–orbit shift from r²SCAN in VASP, lined up by the atoms' potentials in each slab's middle, and followed to the interface along any field there.", "check_against_measurements": {"summary": "The barriers were compared with published measurements on 249 pairs, whatever face was measured and with a pair's two barriers related by its measured gap, and were 0.45 eV off for electrons and 0.53 for holes (root mean square), with the largest misses on wide gaps. Their differences between two substrates under one metal beat predicting none, though for electrons only narrowly without the gaps of over 5 eV, but those between two metals on one substrate didn't: they were 0.44 eV off against 0.38, though 70% of those measured at 0.2 eV or more had the right sign. The works were compared with those of 62 pairs, mostly from liquid drops on ceramics or glass and then raised by 28% (the median by which the solid metals' calculated surface energies exceed their liquids' measured surface tensions), and were 0.76 J/m² too high on average, most of all on nitrides, SiC and diamond, and their differences were worse than predicting none (1.04 against 0.54 J/m²). The dipole is unchecked. Where two metals' barriers were calculated to differ by 0.65 eV or more, the measured difference was typically a third of that, so a ranking of metals is the calculation's, and may not hold in real contacts. The 25 electron barriers that were calculated at 0.6 eV or less, with 1.5 eV or more for holes, were 0.5 eV too low on average. About a fifth of the library was added after this comparison: most of its magnets, ordered alloys and semimetals, every crystal of over 24 atoms, and those with Pr, Nd or a noble gas. Eleven electron barriers with those metals, seven of them Cr's, were then 0.77 eV off, or 0.43 without Cr on BN, which was 2.2 eV too low. Three more were stopped unfinished.", "properties": {"electron barrier": {"bar": "missed, with an error in a change of substrate of 0.63 eV, against a bar of 0.40 and 1.31 for predicting no change", "least_change_taken_as_resolved": "0.65 eV"}, "hole barrier": {"bar": "missed, with an error in a change of substrate of 0.80 eV, against a bar of 0.40 and 1.71 for predicting no change", "least_change_taken_as_resolved": "0.8 eV"}}, "failed": {"a barrier's change between two metals on one substrate": "an error of 0.44 eV, against a bar of 0.40 and 0.38 for predicting no change", "work of separation": "an error in a change of 1.04 J/m², against a bar of 0.45 and 0.54 for predicting no change"}}, "known_limit": "Against measurements of liquid metals on crystals with a gap, this method's works of separation did worse than predicting no change. They are those of ideal, clean faces, and can be many times the measured ones, above all on diamond, SiC and nitrides. Our DFT code often warns that a k-mesh, which is shifted off Γ, lacks the crystal's symmetry. For 107 bulk crystals with that warning, the HSE06 gaps were within 0.1 eV of VASP's. Its effect on the slabs is untested.", "warnings": ["Zn₂SnO₄ is a small ordered cell, which stands for a crystal whose mixed atoms are usually disordered. Its gap and band edges may differ from a random one's by a few tenths of an eV.", "Nothing tests how far the two crystals would react in time, or whether this interface could be grown. Other faces, endings or oxygen contents can give very different values."], "caution": "Some of these results are doubtful; see the notes after them.", "substrate": {"formula": "Zn2SnO4", "space_group": "Imma", "lattice_lengths_A": [5.984, 6.236, 8.66], "face": "(010)", "cells_in_the_ending": 1, "outer_planes_before_relaxing": "Sn₂O₄, Zn₄O₄ at 1.7 Å", "on_the_relaxed_bare_face": "each element's outermost atom lies at a depth of 0.0 Å for O, 0.2 Å for Sn and 1.5 Å for Zn", "hse06_gap_eV": 2.82, "r2scan_rvv10_gap_without_spin_orbit_coupling_eV": 1.53, "spin_orbit_coupling_included": true, "bare_ionisation_energy_eV": 7.07, "bare_electron_affinity_eV": 4.26}, "film": {"formula": "Li", "space_group": "Im-3m", "lattice_lengths_A": [3.474, 3.474, 3.474], "face": "(110)", "cells_in_the_ending": 1, "outer_planes_before_relaxing": "Li, Li at 2.5 Å", "note": "The lattice lengths are the unstrained crystal's, and the bare levels the strained film's.", "bare_work_function_eV": 3.23}, "fit": "6 cells of Li(110) on 1 of Zn₂SnO₄(010), with [1-1-1] along [100], in 51.8 Å² and 142 atoms; the film is strained by +1.8% and −0.5% in the plane and −0.5% along its normal", "values": {"electron_barrier_eV": -0.2, "hole_barrier_eV": 3.02, "work_of_separation_J_per_m2": 3.8, "shortest_distance_across_A": 1.84, "interface_dipole_eV": -0.83}, "standard_errors": {"electron_barrier_eV": 0.2, "hole_barrier_eV": 0.2, "interface_dipole_eV": 0.2}, "definitions": {"electron_barrier_eV": "The substrate's conduction edge less the Fermi level.", "hole_barrier_eV": "The Fermi level less the substrate's valence edge.", "work_of_separation_J_per_m2": "The energy to part the interface into two relaxed slabs, with the film still strained.", "shortest_distance_across_A": "The shortest distance between an atom of the substrate and one of the film.", "interface_dipole_eV": "How far joining raises the film's levels against the substrate's, from where a common vacuum level puts them.", "standard_errors": "Rough allowances for tied endings, a field in a slab, charge in r²SCAN's bands or a semimetal's gap on the k-mesh. They aren't statistical, and leave out the method's own error."}, "search": ["the learned potential PET-MAD, with D3's dispersion, relaxed 32 placings of 2 pairs of endings, and has a work of separation of 3.98 J/m² for this one", "Zn₂SnO₄ ends, before relaxing and in one cell of its face, in Sn₂O₄, Zn₄O₄ at 1.7 Å", "Zn₂SnO₄'s indices are on its ordered cell's axes, and its (010) is the (110) face of its parent spinel"], "other_endings": [], "bonding": "shortest distance across 1.84 Å (Li–O, the film's atom first); contacts within 1.17 times their covalent radii and 0.7 Å of both atoms' shortest: Li–O 25.1 per nm² at 1.84–2.27 Å, Li–Zn 3.9 per nm² at 2.38–2.39 Å, Li–Sn 3.9 per nm² at 2.99–3.00 Å", "structure": {"cell_A": [[5.984, 0.0, 0.0], [0.0, 8.66, 0.0], [0.0, 0.0, 48.0]], "symbols": "Zn Zn Zn Zn O O O O O O Sn Sn O O Zn Zn Zn Zn O O O O O O Sn Sn O O Zn Zn Zn Zn O O O O O O Sn Sn O O Zn Zn Zn Zn O O O O O O Sn Sn O O Zn Zn Zn Zn O O O O O O Sn Sn O O Zn Zn Zn Zn O O O O O O Sn Sn O O Zn Zn Zn Zn O O O O O O Sn Sn O O Zn Zn Zn Zn O O O O O O Sn Sn O O Li Li Li Li Li Li Li Li Li Li Li Li Li Li Li Li Li Li Li Li Li Li Li Li Li Li Li Li Li Li", "substrate_atoms": 112, "positions_from_the_learned_potential_A": [[1.5, 6.5, 7.2], [4.49, 6.49, 7.2], [0.0, 3.57, 7.4], [2.99, 0.75, 7.39], [1.45, 8.42, 6.96], [1.54, 4.57, 6.97], [4.53, 8.42, 6.96], [4.45, 4.57, 6.96], [2.99, 6.36, 8.51], [0.0, 6.63, 8.51], [2.99, 4.29, 8.36], [0.0, 0.03, 8.36], [2.99, 2.26, 8.54], [5.98, 2.07, 8.54], [4.49, 2.16, 10.06], [1.5, 2.16, 10.06], [2.99, 7.51, 10.09], [0.0, 5.48, 10.09], [4.38, 4.27, 10.0], [4.59, 0.06, 10.0], [1.6, 4.27, 10.0], [1.39, 0.06, 10.0], [5.98, 2.04, 11.48], [2.99, 2.29, 11.48], [0.0, 0.0, 11.56], [2.99, 4.33, 11.56], [0.0, 6.62, 11.67], [2.99, 6.37, 11.67], [1.5, 6.49, 13.12], [4.49, 6.49, 13.12], [0.0, 3.11, 13.12], [2.99, 1.22, 13.12], [1.4, 8.65, 13.12], [1.59, 4.34, 13.12], [4.59, 8.65, 13.12], [4.39, 4.34, 13.12], [2.99, 6.37, 14.57], [5.98, 6.62, 14.57], [2.99, 4.33, 14.68], [5.98, 0.0, 14.68], [2.99, 2.29, 14.78], [5.98, 2.04, 14.78], [4.49, 2.16, 16.24], [1.5, 2.16, 16.24], [2.99, 7.44, 16.24], [0.0, 5.55, 16.24], [4.39, 4.32, 16.24], [4.59, 0.01, 16.24], [1.59, 4.32, 16.24], [1.4, 0.01, 16.24], [0.0, 2.04, 17.69], [2.99, 2.29, 17.69], [0.0, 0.0, 17.8], [2.99, 4.33, 17.8], [5.98, 6.62, 17.9], [2.99, 6.37, 17.9], [1.5, 6.49, 19.36], [4.49, 6.49, 19.36], [5.98, 3.11, 19.36], [2.99, 1.22, 19.36], [1.4, 8.65, 19.36], [1.59, 4.34, 19.36], [4.59, 8.65, 19.36], [4.39, 4.34, 19.36], [2.99, 6.37, 20.81], [5.98, 6.62, 20.81], [2.99, 4.33, 20.92], [0.0, 0.0, 20.92], [2.99, 2.29, 21.02], [0.0, 2.04, 21.02], [4.49, 2.16, 22.47], [1.5, 2.16, 22.47], [2.99, 7.44, 22.47], [0.0, 5.55, 22.47], [4.39, 4.32, 22.47], [4.59, 0.01, 22.47], [1.59, 4.32, 22.47], [1.4, 0.01, 22.47], [0.0, 2.04, 23.93], [2.99, 2.29, 23.93], [0.0, 0.0, 24.03], [2.99, 4.33, 24.03], [0.0, 6.62, 24.14], [2.99, 6.37, 24.14], [1.5, 6.5, 25.52], [4.49, 6.49, 25.52], [0.0, 3.1, 25.56], [2.99, 1.23, 25.56], [1.4, 0.01, 25.63], [1.59, 4.32, 25.63], [4.58, 0.01, 25.62], [4.39, 4.32, 25.63], [2.99, 6.31, 26.97], [5.98, 6.68, 26.96], [2.99, 4.29, 27.17], [5.98, 0.04, 27.16], [2.99, 2.26, 27.29], [5.98, 2.07, 27.29], [4.49, 2.17, 28.71], [1.51, 2.16, 28.7], [2.99, 7.35, 28.51], [5.97, 5.64, 28.5], [4.38, 4.34, 28.81], [4.59, 8.65, 28.8], [1.6, 4.34, 28.8], [1.39, 8.65, 28.79], [0.03, 2.18, 30.22], [3.02, 2.13, 30.24], [0.0, 8.5, 30.41], [2.98, 4.49, 30.43], [5.96, 6.31, 30.31], [2.97, 6.71, 30.33], [3.94, 6.45, 41.04], [2.94, 7.89, 38.68], [3.93, 6.45, 36.28], [2.93, 7.91, 33.89], [4.46, 6.52, 31.39], [4.93, 0.68, 41.04], [3.93, 2.12, 38.68], [4.93, 0.67, 36.28], [3.82, 2.04, 34.17], [4.53, 2.16, 31.43], [5.93, 3.57, 41.04], [4.93, 5.0, 38.68], [5.93, 3.56, 36.28], [5.47, 5.01, 33.83], [0.02, 4.09, 30.26], [0.94, 6.45, 41.04], [5.93, 7.89, 38.68], [0.94, 6.45, 36.28], [5.92, 8.25, 33.54], [1.46, 6.49, 31.39], [1.94, 0.68, 41.04], [0.94, 2.12, 38.68], [1.94, 0.67, 36.28], [0.83, 2.24, 34.18], [3.0, 0.22, 30.3], [2.94, 3.57, 41.04], [1.94, 5.0, 38.68], [2.94, 3.56, 36.28], [2.51, 4.72, 33.55], [1.53, 2.15, 31.42]], "relaxed_positions_A": [[1.5, 6.5, 7.2], [4.49, 6.49, 7.2], [0.0, 3.57, 7.4], [2.99, 0.75, 7.39], [1.45, 8.42, 6.96], [1.54, 4.57, 6.97], [4.53, 8.42, 6.96], [4.45, 4.57, 6.96], [2.99, 6.36, 8.51], [0.0, 6.63, 8.51], [2.99, 4.29, 8.36], [0.0, 0.03, 8.36], [2.99, 2.26, 8.54], [5.98, 2.07, 8.54], [4.49, 2.16, 10.06], [1.5, 2.16, 10.06], [2.99, 7.51, 10.09], [0.0, 5.48, 10.09], [4.38, 4.27, 10.0], [4.59, 0.06, 10.0], [1.6, 4.27, 10.0], [1.39, 0.06, 10.0], [5.98, 2.04, 11.48], [2.99, 2.29, 11.48], [0.0, 0.0, 11.56], [2.99, 4.33, 11.56], [0.0, 6.62, 11.67], [2.99, 6.37, 11.67], [1.5, 6.49, 13.12], [4.49, 6.49, 13.12], [0.0, 3.11, 13.12], [2.99, 1.22, 13.12], [1.4, 8.65, 13.12], [1.59, 4.34, 13.12], [4.59, 8.65, 13.12], [4.39, 4.34, 13.12], [2.99, 6.37, 14.57], [5.98, 6.62, 14.57], [2.99, 4.33, 14.68], [5.98, 0.0, 14.68], [2.99, 2.29, 14.78], [5.98, 2.04, 14.78], [4.49, 2.16, 16.24], [1.5, 2.16, 16.24], [2.99, 7.44, 16.24], [0.0, 5.55, 16.24], [4.39, 4.32, 16.24], [4.59, 0.01, 16.24], [1.59, 4.32, 16.24], [1.4, 0.01, 16.24], [0.0, 2.04, 17.69], [2.99, 2.29, 17.69], [0.0, 0.0, 17.8], [2.99, 4.33, 17.8], [5.98, 6.62, 17.9], [2.99, 6.37, 17.9], [1.5, 6.49, 19.36], [4.49, 6.49, 19.36], [5.98, 3.11, 19.36], [2.99, 1.22, 19.36], [1.4, 8.65, 19.36], [1.59, 4.34, 19.36], [4.59, 8.65, 19.36], [4.39, 4.34, 19.36], [2.99, 6.37, 20.81], [5.98, 6.62, 20.81], [2.99, 4.33, 20.92], [0.0, 0.0, 20.92], [2.99, 2.29, 21.02], [0.0, 2.04, 21.02], [4.49, 2.16, 22.47], [1.5, 2.16, 22.47], [2.99, 7.44, 22.47], [0.0, 5.55, 22.47], [4.39, 4.32, 22.47], [4.59, 0.01, 22.47], [1.59, 4.32, 22.47], [1.4, 0.01, 22.47], [0.0, 2.04, 23.93], [2.99, 2.29, 23.93], [0.0, 0.0, 24.03], [2.99, 4.33, 24.03], [0.0, 6.62, 24.14], [2.99, 6.37, 24.14], [1.5, 6.5, 25.55], [4.49, 6.49, 25.55], [-0.0, 3.11, 25.58], [2.99, 1.22, 25.58], [1.39, 0.01, 25.61], [1.6, 4.32, 25.61], [4.59, 0.01, 25.61], [4.38, 4.32, 25.61], [2.99, 6.32, 26.97], [5.98, 6.67, 26.96], [2.99, 4.3, 27.18], [5.98, 0.04, 27.18], [2.99, 2.27, 27.27], [5.98, 2.06, 27.27], [4.5, 2.17, 28.72], [1.51, 2.16, 28.72], [2.99, 7.38, 28.52], [5.98, 5.62, 28.52], [4.37, 4.34, 28.77], [4.6, 8.65, 28.77], [1.6, 4.34, 28.77], [1.38, 8.65, 28.76], [0.03, 2.19, 30.19], [3.02, 2.14, 30.2], [0.01, 8.5, 30.45], [2.99, 4.49, 30.46], [5.96, 6.29, 30.32], [2.97, 6.7, 30.32], [3.9, 6.44, 40.98], [2.9, 7.87, 38.63], [3.9, 6.43, 36.22], [2.85, 7.94, 33.79], [4.46, 6.52, 31.38], [4.9, 0.66, 40.98], [3.9, 2.1, 38.63], [4.9, 0.66, 36.22], [3.82, 2.03, 34.09], [4.54, 2.18, 31.39], [5.9, 3.55, 40.98], [4.89, 4.99, 38.63], [5.89, 3.54, 36.22], [5.55, 4.96, 33.75], [0.03, 4.13, 30.38], [0.91, 6.44, 40.98], [5.89, 7.87, 38.63], [0.91, 6.43, 36.22], [5.86, 8.26, 33.43], [1.46, 6.48, 31.39], [1.91, 0.66, 40.98], [0.9, 2.1, 38.63], [1.9, 0.66, 36.22], [0.84, 2.23, 34.08], [3.02, 0.19, 30.41], [2.9, 3.55, 40.98], [1.9, 4.99, 38.63], [2.9, 3.54, 36.22], [2.6, 4.68, 33.43], [1.54, 2.16, 31.38]], "largest_force_eV_per_A": 0.039}, "notes_on_the_results": {"warnings": ["The Fermi level has reached r²SCAN's own conduction band, whose carriers hold it back, so the barriers are less sure. The edges are read just behind the relaxed atoms.", "A negative barrier's size isn't reliable, since the edges were corrected after the charge had settled, and the k-mesh misses the band's extremum. It means that there is little or no barrier, and that the other is about the gap.", "The joined cell has rearranged, moving an atom of Li in Li by 1.9 Å, and another search could end elsewhere."]}, "run_times": ["structure search with the learned potential PET-MAD and D3 (142 atoms): 371 s on 16 vCPUs (AMD EPYC).", "r²SCAN+rVV10 potentials and edges of a bulk crystal in our DFT code (14 atoms): 10 s on 16 vCPUs (AMD EPYC).", "HSE06 band edges of a bulk crystal in our DFT code (14 atoms): 15 s on 16 vCPUs (AMD EPYC).", "r²SCAN+rVV10 relaxation of a slab in our DFT code, 2 runs (112 to 142 atoms): 116 to 447 s each on 16 vCPUs (Intel Xeon).", "r²SCAN+rVV10 single point of a slab in our DFT code, 3 runs (30 to 142 atoms): 24 to 270 s each on 16 vCPUs (Intel Xeon).", "r²SCAN+rVV10 relaxation of a slab in our DFT code (30 atoms): 83 s on 16 vCPUs (Intel Xeon)."]}